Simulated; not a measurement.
{"series": "Local modes of C_As–H_i in zinc-blende AlAs, by charge", "what_changes": "the charge", "about": "These values are gathered from the members' own records, and the series may have further members that aren't given here. A pair of members is compared in the methods that have both. The methods disagree on it if two put it in opposite orders, each by more than any stated margin, and it's otherwise too close to tell if one is within that margin. Signs are counted likewise. A percentage is null where the mean size is within the margin. Agreement between methods doesn't show that they're right.", "quantities": [{"quantity": "the harmonic wavenumber of the highest local vibrational mode of the defect's light atoms and their neighbours, in cm⁻¹", "methods_and_checks": ["Plane-wave PAW DFT in VASP, by finite displacements, in cells of 64 to 224 sites. Each method relaxes the defect itself, on one fixed lattice. A mode counts as local only outside the host's phonon bands, so a defect with none may still vibrate faster than one whose mode lies in a gap between them. Another method's value is for the mode that is highest in r²SCAN, though it may not be that method's own highest. It's r²SCAN's value times their ratio, which may be from a smaller cell or fewer k-points. A small v is a vacancy. For modes of H, r²SCAN passed a check against 43 measured lines, mostly stretches, in Si, Ge, III–V and II–VI compounds and oxides. Taking the anharmonic fundamental where one is given, it was 3.3% off on average and 12% at worst, and its changes between defects in one host were 15% off, with the right sign in all 61 that were over 3%. Ten of those stretches have only a harmonic value, which was 5% too high on average. With the same anharmonic shifts, HSE06 was about 4% off (mostly too high), PBEsol 6% (mostly too low) and RPBE 3%."], "members": [{"member": "-2", "note": "In r²SCAN it lies 219% above the host's phonon bands. The light atom with the largest share is H (99%), which is nearest to Al at 1.79 Å and Al at 1.79 Å.", "r²SCAN": 1286.0, "HSE06": 1238.0, "PBEsol": 1162.0, "RPBE": 1192.0}, {"member": "0", "note": "In r²SCAN it lies 567% above the host's phonon bands. The light atom with the largest share is H (93%), which is nearest to C at 1.13 Å.", "r²SCAN": 2692.0, "HSE06": 2790.0, "PBEsol": 2684.0, "RPBE": 2700.0}], "agreement": {"margin": 10.0, "all methods": {"on_each_member's_sign": {"agree": 2, "disagree": 0}, "on_each_pair's_order": {"agree": 1, "disagree": 0}}, "HSE06 against r²SCAN": {"on_each_member's_sign": {"agree": 2, "disagree": 0}, "on_each_pair's_order": {"agree": 1, "disagree": 0}, "mean_difference": 25.0, "mean_absolute_difference_as_percent_of_the_mean_size": 3.7, "mean_absolute_difference_in_changes_between_members_as_percent_of_their_mean_size": 10.4}, "PBEsol against r²SCAN": {"on_each_member's_sign": {"agree": 2, "disagree": 0}, "on_each_pair's_order": {"agree": 1, "disagree": 0}, "mean_difference": -66.0, "mean_absolute_difference_as_percent_of_the_mean_size": 3.3, "mean_absolute_difference_in_changes_between_members_as_percent_of_their_mean_size": 8.3}, "RPBE against r²SCAN": {"on_each_member's_sign": {"agree": 2, "disagree": 0}, "on_each_pair's_order": {"agree": 1, "disagree": 0}, "mean_difference": -43.0, "mean_absolute_difference_as_percent_of_the_mean_size": 2.6, "mean_absolute_difference_in_changes_between_members_as_percent_of_their_mean_size": 7.3}}}]}